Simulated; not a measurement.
{"series": "Paramagnetic pairs with Ge on a site of Zr in monoclinic ZrO₂, at the charge -1", "what_changes": "its partner (a small v is a vacancy)", "about": "These values are gathered from the members' own records, and the series may have further members that aren't given here. A pair of members is compared in the methods that have both. The methods disagree on it if two put it in opposite orders, each by more than any stated margin, and it's otherwise too close to tell if one is within that margin. Signs are counted likewise. A percentage is null where the mean size is within the margin. Agreement between methods doesn't show that they're right.", "quantities": [{"quantity": "the principal hyperfine coupling of ¹⁷O, for the shell and along the axis where it's largest in HSE06, in MHz", "methods_and_checks": ["These are calculated by DFT in VASP, in HSE06, a dielectric-dependent PBE0, r²SCAN and PBEsol, all at HSE06's static structure, with no spin–orbit coupling. Even in the hybrids, a small isotropic part can be off by tens of per cent or more for that reason, as each record's tests on radicals show. Each cell has one k-point. For the same spin density a coupling goes as 1/S. Against measured couplings, HSE06's median error in size was 7% for nuclei other than transition-metal guests' own, which passed our check, and 39% for those, which missed it: d³ and d⁵ ions were too small, and the d⁷ and d⁸ ions of Co, Ni and Cu too large."], "members": [{"member": "C_O, S = 1/2", "note": "on site 1 of O's 2 kinds (4 Zr at a mean 2.21 Å in the crystal); a small coupling of Zr is rough; never the lowest charge", "HSE06": -46.1, "DD-PBE0": -45.8, "r²SCAN": -50.1, "PBEsol": -45.1}, {"member": "Ca_Zr, S = 1/2", "note": "a small coupling of Zr is rough; never the lowest charge", "HSE06": -225.0, "DD-PBE0": -218.0, "r²SCAN": -241.0, "PBEsol": -181.0}, {"member": "Ge_Zr, S = 1/2", "note": "a small coupling of Zr is rough; never the lowest charge", "HSE06": -98.3, "DD-PBE0": -96.8, "r²SCAN": -103.0, "PBEsol": -86.7}, {"member": "Hf_Zr, S = 1/2", "note": "a small coupling of Zr is rough; never the lowest charge", "HSE06": -89.9, "DD-PBE0": -89.0, "r²SCAN": -88.8, "PBEsol": -81.3}, {"member": "Mg_Zr, S = 1/2", "note": "a small coupling of Zr is rough; never the lowest charge", "HSE06": -244.0, "DD-PBE0": -236.0, "r²SCAN": -264.0, "PBEsol": -194.0}, {"member": "Si_Zr, S = 1/2", "note": "a small coupling of Zr is rough; never the lowest charge", "HSE06": -98.5, "DD-PBE0": -97.0, "r²SCAN": -104.0, "PBEsol": -87.3}, {"member": "Sr_Zr, S = 1/2", "note": "a small coupling of Zr is rough; never the lowest charge", "HSE06": -236.0, "DD-PBE0": -229.0, "r²SCAN": -254.0, "PBEsol": -195.0}, {"member": "v_O, S = 1/2", "note": "on site 2 of O's 2 kinds (3 Zr at a mean 2.09 Å in the crystal); a small coupling of Zr is rough", "HSE06": -33.5, "DD-PBE0": -32.9, "r²SCAN": -35.2, "PBEsol": -29.4}], "agreement": {"margin": 1.0, "all methods": {"on_each_member's_sign": {"agree": 8, "disagree": 0}, "on_each_pair's_order": {"agree": 26, "disagree": 0, "too_close_to_tell": 2}}, "DD-PBE0 against HSE06": {"on_each_member's_sign": {"agree": 8, "disagree": 0}, "on_each_pair's_order": {"agree": 27, "disagree": 0, "too_close_to_tell": 1}, "mean_difference": 3.35, "mean_absolute_difference_as_percent_of_the_mean_size": 2.5, "mean_absolute_difference_in_changes_between_members_as_percent_of_their_mean_size": 3.7}, "r²SCAN against HSE06": {"on_each_member's_sign": {"agree": 8, "disagree": 0}, "on_each_pair's_order": {"agree": 27, "disagree": 0, "too_close_to_tell": 1}, "mean_difference": -8.6, "mean_absolute_difference_as_percent_of_the_mean_size": 6.6, "mean_absolute_difference_in_changes_between_members_as_percent_of_their_mean_size": 9.4}, "PBEsol against HSE06": {"on_each_member's_sign": {"agree": 8, "disagree": 0}, "on_each_pair's_order": {"agree": 26, "disagree": 0, "too_close_to_tell": 2}, "mean_difference": 21.4, "mean_absolute_difference_as_percent_of_the_mean_size": 16.0, "mean_absolute_difference_in_changes_between_members_as_percent_of_their_mean_size": 22.6}}}, {"quantity": "the principal hyperfine coupling of ⁹¹Zr, for the shell and along the axis where it's largest in HSE06, in MHz", "methods_and_checks": ["These are calculated by DFT in VASP, in HSE06, a dielectric-dependent PBE0, r²SCAN and PBEsol, all at HSE06's static structure, with no spin–orbit coupling. Even in the hybrids, a small isotropic part can be off by tens of per cent or more for that reason, as each record's tests on radicals show. Each cell has one k-point. For the same spin density a coupling goes as 1/S. Against measured couplings, HSE06's median error in size was 7% for nuclei other than transition-metal guests' own, which passed our check, and 39% for those, which missed it: d³ and d⁵ ions were too small, and the d⁷ and d⁸ ions of Co, Ni and Cu too large."], "members": [{"member": "C_O, S = 1/2", "note": "on site 1 of O's 2 kinds (4 Zr at a mean 2.21 Å in the crystal); a small coupling of Zr is rough; never the lowest charge", "HSE06": -89.6, "DD-PBE0": -88.0, "r²SCAN": -84.9, "PBEsol": -79.1}, {"member": "Ca_Zr, S = 1/2", "note": "a small coupling of Zr is rough; never the lowest charge", "HSE06": 14.3, "DD-PBE0": 13.0, "r²SCAN": 11.9, "PBEsol": 9.43}, {"member": "Ge_Zr, S = 1/2", "note": "a small coupling of Zr is rough; never the lowest charge", "HSE06": -8.53, "DD-PBE0": -8.45, "r²SCAN": -7.75, "PBEsol": -7.91}, {"member": "Hf_Zr, S = 1/2", "note": "a small coupling of Zr is rough; never the lowest charge", "HSE06": -9.96, "DD-PBE0": -10.1, "r²SCAN": -9.28, "PBEsol": -9.45}, {"member": "Mg_Zr, S = 1/2", "note": "a small coupling of Zr is rough; never the lowest charge", "HSE06": 14.7, "DD-PBE0": 13.9, "r²SCAN": 12.2, "PBEsol": 10.4}, {"member": "Si_Zr, S = 1/2", "note": "a small coupling of Zr is rough; never the lowest charge", "HSE06": -7.65, "DD-PBE0": -7.52, "r²SCAN": -6.81, "PBEsol": -7.24}, {"member": "Sr_Zr, S = 1/2", "note": "a small coupling of Zr is rough; never the lowest charge", "HSE06": 14.1, "DD-PBE0": 13.6, "r²SCAN": 12.2, "PBEsol": 9.83}, {"member": "v_O, S = 1/2", "note": "on site 2 of O's 2 kinds (3 Zr at a mean 2.09 Å in the crystal); a small coupling of Zr is rough", "HSE06": -44.4, "DD-PBE0": -39.3, "PBEsol": -39.2}]}]}